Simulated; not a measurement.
{"series": "Diffusion of Au along the Σ5 (310)[001] symmetric tilt boundary of metals", "what_changes": "the host", "about": "These values are gathered from the members' own records, and the series may have further members that aren't given here. A pair of members is compared in the methods that have both. The methods disagree on it if two put it in opposite orders, each by more than any stated margin, and it's otherwise too close to tell if one is within that margin. Signs are counted likewise. A percentage is null where the mean size is within the margin. Agreement between methods doesn't show that they're right.", "quantities": [{"quantity": "activation energy in the easiest direction, in eV", "methods_and_checks": [{"for": ["Ni (fcc)"], "about": "Each activation energy counts from the lowest state in its own cell, so a boundary that binds the mover can have a higher one than the crystal and still carry more. H, B, C, N and O were made to travel only as interstitials. This sort missed its lab check, of activation energies in metals. Differences between guests in one metal were off by 0.41 eV, or 148% of their measured size. Differences between metals' self-diffusion were off by 0.50 eV, or 54% of their measured size. Most guests' measurements are of the triple product, which includes segregation, and were compared with the route's top over the guest in the perfect crystal. The median of three of our higher-energy boundaries stood for a polycrystal. Each was taken in its easiest direction, though a real polycrystal needs the harder ones too."}, {"for": ["Cu (fcc)", "Mo (bcc)", "Rh (fcc)", "Ir (fcc)"], "about": "r²SCAN forms and saddles in the DFT code, from a learned potential's search, with the other methods as single points on those structures, scaled to their own lattices. They're at 0 K, with one defect in a small periodic cell. Each activation energy counts from the lowest state in its own cell, so a boundary that binds the mover can have a higher one than the crystal and still carry more. H, B, C, N and O were made to travel only as interstitials. This sort missed its lab check, of activation energies in metals. Differences between guests in one metal were off by 0.41 eV, or 148% of their measured size. Differences between metals' self-diffusion were off by 0.50 eV, or 54% of their measured size. Most guests' measurements are of the triple product, which includes segregation, and were compared with the route's top over the guest in the perfect crystal. The median of three of our higher-energy boundaries stood for a polycrystal. Each was taken in its easiest direction, though a real polycrystal needs the harder ones too."}], "members": [{"member": "Ni (fcc)"}, {"member": "Cu (fcc)", "r²SCAN": 1.45, "PBEsol": 1.48, "RPBE": 1.2}, {"member": "Mo (bcc)", "r²SCAN": 2.54, "PBEsol": 2.36, "RPBE": 2.28}, {"member": "Rh (fcc)", "note": "For Au as an interstitial, or on a site beside an interstitial Rh atom, at the boundary: its highest hop along [001] moves 7 atoms at once, by 9.3 Å in all, in a cell only 9.7 Å wide, so its barrier may depend on that width.", "r²SCAN": 1.97, "PBEsol": 2.01, "RPBE": 1.78}, {"member": "Ir (fcc)", "r²SCAN": 2.89, "PBEsol": 2.94, "RPBE": 2.68}]}, {"quantity": "segregation energy of the lowest state, in eV (negative where it's bound)", "methods_and_checks": [{"for": ["Ni (fcc)"], "about": "Each activation energy counts from the lowest state in its own cell, so a boundary that binds the mover can have a higher one than the crystal and still carry more. H, B, C, N and O were made to travel only as interstitials. This sort missed its lab check, of activation energies in metals. Differences between guests in one metal were off by 0.41 eV, or 148% of their measured size. Differences between metals' self-diffusion were off by 0.50 eV, or 54% of their measured size. Most guests' measurements are of the triple product, which includes segregation, and were compared with the route's top over the guest in the perfect crystal. The median of three of our higher-energy boundaries stood for a polycrystal. Each was taken in its easiest direction, though a real polycrystal needs the harder ones too."}, {"for": ["Cu (fcc)", "Mo (bcc)", "Rh (fcc)", "Ir (fcc)"], "about": "r²SCAN forms and saddles in the DFT code, from a learned potential's search, with the other methods as single points on those structures, scaled to their own lattices. They're at 0 K, with one defect in a small periodic cell. Each activation energy counts from the lowest state in its own cell, so a boundary that binds the mover can have a higher one than the crystal and still carry more. H, B, C, N and O were made to travel only as interstitials. This sort missed its lab check, of activation energies in metals. Differences between guests in one metal were off by 0.41 eV, or 148% of their measured size. Differences between metals' self-diffusion were off by 0.50 eV, or 54% of their measured size. Most guests' measurements are of the triple product, which includes segregation, and were compared with the route's top over the guest in the perfect crystal. The median of three of our higher-energy boundaries stood for a polycrystal. Each was taken in its easiest direction, though a real polycrystal needs the harder ones too."}], "members": [{"member": "Ni (fcc)"}, {"member": "Cu (fcc)", "r²SCAN": -0.68, "PBEsol": -0.68, "RPBE": -0.52}, {"member": "Mo (bcc)", "r²SCAN": -0.91, "PBEsol": -0.87, "RPBE": -0.87}, {"member": "Rh (fcc)", "note": "For Au as an interstitial, or on a site beside an interstitial Rh atom, at the boundary: its highest hop along [001] moves 7 atoms at once, by 9.3 Å in all, in a cell only 9.7 Å wide, so its barrier may depend on that width.", "r²SCAN": -0.64, "PBEsol": -0.64, "RPBE": -0.59}, {"member": "Ir (fcc)", "r²SCAN": -1.04, "PBEsol": -1.0, "RPBE": -0.98}]}, {"quantity": "activation energy in the easiest direction less the perfect crystal's, in eV", "methods_and_checks": [{"for": ["Ni (fcc)"], "about": "Each activation energy counts from the lowest state in its own cell, so a boundary that binds the mover can have a higher one than the crystal and still carry more. H, B, C, N and O were made to travel only as interstitials. This sort missed its lab check, of activation energies in metals. Differences between guests in one metal were off by 0.41 eV, or 148% of their measured size. Differences between metals' self-diffusion were off by 0.50 eV, or 54% of their measured size. Most guests' measurements are of the triple product, which includes segregation, and were compared with the route's top over the guest in the perfect crystal. The median of three of our higher-energy boundaries stood for a polycrystal. Each was taken in its easiest direction, though a real polycrystal needs the harder ones too."}, {"for": ["Cu (fcc)", "Mo (bcc)", "Rh (fcc)", "Ir (fcc)"], "about": "r²SCAN forms and saddles in the DFT code, from a learned potential's search, with the other methods as single points on those structures, scaled to their own lattices. They're at 0 K, with one defect in a small periodic cell. Each activation energy counts from the lowest state in its own cell, so a boundary that binds the mover can have a higher one than the crystal and still carry more. H, B, C, N and O were made to travel only as interstitials. This sort missed its lab check, of activation energies in metals. Differences between guests in one metal were off by 0.41 eV, or 148% of their measured size. Differences between metals' self-diffusion were off by 0.50 eV, or 54% of their measured size. Most guests' measurements are of the triple product, which includes segregation, and were compared with the route's top over the guest in the perfect crystal. The median of three of our higher-energy boundaries stood for a polycrystal. Each was taken in its easiest direction, though a real polycrystal needs the harder ones too."}], "members": [{"member": "Ni (fcc)"}, {"member": "Cu (fcc)", "r²SCAN": -0.34, "PBEsol": -0.45, "RPBE": -0.36}, {"member": "Mo (bcc)", "r²SCAN": -1.28, "PBEsol": -1.29, "RPBE": -1.12}, {"member": "Rh (fcc)", "note": "For Au as an interstitial, or on a site beside an interstitial Rh atom, at the boundary: its highest hop along [001] moves 7 atoms at once, by 9.3 Å in all, in a cell only 9.7 Å wide, so its barrier may depend on that width.", "r²SCAN": -1.47, "PBEsol": -1.8, "RPBE": -1.42}, {"member": "Ir (fcc)", "r²SCAN": -1.07, "PBEsol": -1.4, "RPBE": -1.04}]}, {"quantity": "activation energy of that mover's dilute flux in the easiest direction less the perfect crystal's, in eV (with the segregation energy counted)", "methods_and_checks": [{"for": ["Ni (fcc)"], "about": "Each activation energy counts from the lowest state in its own cell, so a boundary that binds the mover can have a higher one than the crystal and still carry more. H, B, C, N and O were made to travel only as interstitials. This sort missed its lab check, of activation energies in metals. Differences between guests in one metal were off by 0.41 eV, or 148% of their measured size. Differences between metals' self-diffusion were off by 0.50 eV, or 54% of their measured size. Most guests' measurements are of the triple product, which includes segregation, and were compared with the route's top over the guest in the perfect crystal. The median of three of our higher-energy boundaries stood for a polycrystal. Each was taken in its easiest direction, though a real polycrystal needs the harder ones too."}, {"for": ["Cu (fcc)", "Mo (bcc)", "Rh (fcc)", "Ir (fcc)"], "about": "r²SCAN forms and saddles in the DFT code, from a learned potential's search, with the other methods as single points on those structures, scaled to their own lattices. They're at 0 K, with one defect in a small periodic cell. Each activation energy counts from the lowest state in its own cell, so a boundary that binds the mover can have a higher one than the crystal and still carry more. H, B, C, N and O were made to travel only as interstitials. This sort missed its lab check, of activation energies in metals. Differences between guests in one metal were off by 0.41 eV, or 148% of their measured size. Differences between metals' self-diffusion were off by 0.50 eV, or 54% of their measured size. Most guests' measurements are of the triple product, which includes segregation, and were compared with the route's top over the guest in the perfect crystal. The median of three of our higher-energy boundaries stood for a polycrystal. Each was taken in its easiest direction, though a real polycrystal needs the harder ones too."}], "members": [{"member": "Ni (fcc)"}, {"member": "Cu (fcc)", "r²SCAN": -1.02, "PBEsol": -1.13, "RPBE": -0.88}, {"member": "Mo (bcc)", "r²SCAN": -2.19, "PBEsol": -2.16, "RPBE": -1.98}, {"member": "Rh (fcc)", "note": "For Au as an interstitial, or on a site beside an interstitial Rh atom, at the boundary: its highest hop along [001] moves 7 atoms at once, by 9.3 Å in all, in a cell only 9.7 Å wide, so its barrier may depend on that width.", "r²SCAN": -2.11, "PBEsol": -2.44, "RPBE": -2.01}, {"member": "Ir (fcc)", "r²SCAN": -2.11, "PBEsol": -2.4, "RPBE": -2.02}]}]}